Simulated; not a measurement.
{"series": "Ru clusters on bare monoclinic HfO₂(-111)", "what_changes": "the number of atoms", "about": "These values are gathered from the members' own records, and the series may have further members that aren't given here. A pair of members is compared in the methods that have both. The methods disagree on it if two put it in opposite orders, each by more than any stated margin, and it's otherwise too close to tell if one is within that margin. Signs are counted likewise. A percentage is null where the mean size is within the margin. Agreement between methods doesn't show that they're right.", "quantities": [{"quantity": "binding of the last atom, against a lone adatom, in eV", "methods_and_checks": ["Slab DFT in our DFT code, on the lowest flat and heaped clusters that a search with learned potentials and DFT found. Each semilocal method relaxed those, and any hybrid's or VASP's values are single points. A positive binding is a gain. One that breaks or much stretches a bond of the slab counts as reacted, and is used only where no other was found, or where most clusters react. A cluster is heaped if an atom sits on top of others, or stands over 1.2 Å above one and clearly further from the slab, so an upright one counts. Any other is called flat, and can be tilted, puckered or even three-dimensional. Either may be a saddle. This method missed our own marks against measurements. In r²SCAN+rVV10, dimers' binding on metals had a median error of 47% (0.09 eV; always guessing the measured median gives 34%), too strong in 6 of 14, with the right sign in 10 of 11 changes over 0.1 eV. Lone atoms' binding, nearly all on metals, had a median error of 26% (0.53 eV; always guessing the measured median gives 15%), too strong in 21 of 26, with the right sign in 48 of 62 changes over 0.1 eV. Whether the flat cluster of six is the lower gave the observed wetting in 50 of 59 pairs, and wrongly said 'wets' in 9 and 'does not wet' in 0, while guessing that metals alone are wetted gets 50. No nitride, silica or passivated face was among these. The search can miss a form's lowest cluster, and the slab, its mesh or a sheet's cell can be too small. A search of twice the effort from another seed, on 25 random pairs whose surface mostly stays intact, ended over 0.1 eV lower for 8 of 129 structures and as much higher for 1 (by at most 1.2 eV, or 11% of that one's binding against free atoms). It found 6 forms that the first hadn't, and missed 3. With a denser mesh (and a metal one layer thicker) or a wider sheet, the binding per atom of 12 clusters of four against free atoms moved by at most 0.09 eV (2%). Heaped less flat moved by at most 0.11 eV (10% of its mean size), but for one case whose new search missed the lowest heap, by 2.0 eV."], "members": [{"member": "2 atoms", "note": "Its own record lists doubts.", "r²SCAN+rVV10": 1.81, "PBEsol": 1.64, "rev-vdW-DF2": 1.59, "HSE06+D3(BJ)": 1.44}, {"member": "3 atoms", "note": "Its flat form's atoms differ in height by 1.0 Å, so that form isn't a level layer. Its own record lists doubts.", "r²SCAN+rVV10": 1.88, "PBEsol": 1.98, "rev-vdW-DF2": 1.95}, {"member": "4 atoms", "note": "Its own record lists doubts.", "r²SCAN+rVV10": 2.37, "PBEsol": 2.28, "rev-vdW-DF2": 2.34}, {"member": "5 atoms", "note": "Its own record lists doubts.", "r²SCAN+rVV10": 2.66, "PBEsol": 3.09, "rev-vdW-DF2": 2.9}, {"member": "6 atoms", "note": "Its own record lists doubts.", "r²SCAN+rVV10": 2.34, "PBEsol": 2.85, "rev-vdW-DF2": 2.77}], "agreement": {"margin": 0.05, "all methods": {"on_each_member's_sign": {"agree": 5, "disagree": 0}, "on_each_pair's_order": {"agree": 9, "disagree": 0, "too_close_to_tell": 1}}, "PBEsol against r²SCAN+rVV10": {"on_each_member's_sign": {"agree": 5, "disagree": 0}, "on_each_pair's_order": {"agree": 9, "disagree": 0, "too_close_to_tell": 1}, "mean_difference": 0.156, "mean_absolute_difference_as_percent_of_the_mean_size": 11.8, "mean_absolute_difference_in_changes_between_members_as_percent_of_their_mean_size": 85.8}, "rev-vdW-DF2 against r²SCAN+rVV10": {"on_each_member's_sign": {"agree": 5, "disagree": 0}, "on_each_pair's_order": {"agree": 9, "disagree": 0, "too_close_to_tell": 1}, "mean_difference": 0.098, "mean_absolute_difference_as_percent_of_the_mean_size": 9.0, "mean_absolute_difference_in_changes_between_members_as_percent_of_their_mean_size": 71.7}}}, {"quantity": "energy per atom over the bulk metal, in eV", "methods_and_checks": ["Slab DFT in our DFT code, on the lowest flat and heaped clusters that a search with learned potentials and DFT found. Each semilocal method relaxed those, and any hybrid's or VASP's values are single points. A positive binding is a gain. One that breaks or much stretches a bond of the slab counts as reacted, and is used only where no other was found, or where most clusters react. A cluster is heaped if an atom sits on top of others, or stands over 1.2 Å above one and clearly further from the slab, so an upright one counts. Any other is called flat, and can be tilted, puckered or even three-dimensional. Either may be a saddle. This method missed our own marks against measurements. In r²SCAN+rVV10, dimers' binding on metals had a median error of 47% (0.09 eV; always guessing the measured median gives 34%), too strong in 6 of 14, with the right sign in 10 of 11 changes over 0.1 eV. Lone atoms' binding, nearly all on metals, had a median error of 26% (0.53 eV; always guessing the measured median gives 15%), too strong in 21 of 26, with the right sign in 48 of 62 changes over 0.1 eV. Whether the flat cluster of six is the lower gave the observed wetting in 50 of 59 pairs, and wrongly said 'wets' in 9 and 'does not wet' in 0, while guessing that metals alone are wetted gets 50. No nitride, silica or passivated face was among these. The search can miss a form's lowest cluster, and the slab, its mesh or a sheet's cell can be too small. A search of twice the effort from another seed, on 25 random pairs whose surface mostly stays intact, ended over 0.1 eV lower for 8 of 129 structures and as much higher for 1 (by at most 1.2 eV, or 11% of that one's binding against free atoms). It found 6 forms that the first hadn't, and missed 3. With a denser mesh (and a metal one layer thicker) or a wider sheet, the binding per atom of 12 clusters of four against free atoms moved by at most 0.09 eV (2%). Heaped less flat moved by at most 0.11 eV (10% of its mean size), but for one case whose new search missed the lowest heap, by 2.0 eV."], "members": [{"member": "2 atoms", "note": "Its own record lists doubts.", "r²SCAN+rVV10": 3.27, "PBEsol": 3.56, "rev-vdW-DF2": 3.41}, {"member": "3 atoms", "note": "Its flat form's atoms differ in height by 1.0 Å, so that form isn't a level layer. Its own record lists doubts.", "r²SCAN+rVV10": 2.95, "PBEsol": 3.17, "rev-vdW-DF2": 3.02}, {"member": "4 atoms", "note": "Its own record lists doubts.", "r²SCAN+rVV10": 2.66, "PBEsol": 2.9, "rev-vdW-DF2": 2.73}, {"member": "5 atoms", "note": "Its own record lists doubts.", "r²SCAN+rVV10": 2.43, "PBEsol": 2.58, "rev-vdW-DF2": 2.45}, {"member": "6 atoms", "note": "Its own record lists doubts.", "r²SCAN+rVV10": 2.33, "PBEsol": 2.4, "rev-vdW-DF2": 2.28}], "agreement": {"margin": 0.04, "all methods": {"on_each_member's_sign": {"agree": 5, "disagree": 0}, "on_each_pair's_order": {"agree": 10, "disagree": 0}}, "PBEsol against r²SCAN+rVV10": {"on_each_member's_sign": {"agree": 5, "disagree": 0}, "on_each_pair's_order": {"agree": 10, "disagree": 0}, "mean_difference": 0.194, "mean_absolute_difference_as_percent_of_the_mean_size": 7.1, "mean_absolute_difference_in_changes_between_members_as_percent_of_their_mean_size": 22.1}, "rev-vdW-DF2 against r²SCAN+rVV10": {"on_each_member's_sign": {"agree": 5, "disagree": 0}, "on_each_pair's_order": {"agree": 10, "disagree": 0}, "mean_difference": 0.05, "mean_absolute_difference_as_percent_of_the_mean_size": 2.6, "mean_absolute_difference_in_changes_between_members_as_percent_of_their_mean_size": 17.9}}}, {"quantity": "heaped less flat, for the whole cluster (positive if flat is lower), in eV", "methods_and_checks": ["Slab DFT in our DFT code, on the lowest flat and heaped clusters that a search with learned potentials and DFT found. Each semilocal method relaxed those, and any hybrid's or VASP's values are single points. A positive binding is a gain. One that breaks or much stretches a bond of the slab counts as reacted, and is used only where no other was found, or where most clusters react. A cluster is heaped if an atom sits on top of others, or stands over 1.2 Å above one and clearly further from the slab, so an upright one counts. Any other is called flat, and can be tilted, puckered or even three-dimensional. Either may be a saddle. This method missed our own marks against measurements. In r²SCAN+rVV10, dimers' binding on metals had a median error of 47% (0.09 eV; always guessing the measured median gives 34%), too strong in 6 of 14, with the right sign in 10 of 11 changes over 0.1 eV. Lone atoms' binding, nearly all on metals, had a median error of 26% (0.53 eV; always guessing the measured median gives 15%), too strong in 21 of 26, with the right sign in 48 of 62 changes over 0.1 eV. Whether the flat cluster of six is the lower gave the observed wetting in 50 of 59 pairs, and wrongly said 'wets' in 9 and 'does not wet' in 0, while guessing that metals alone are wetted gets 50. No nitride, silica or passivated face was among these. The search can miss a form's lowest cluster, and the slab, its mesh or a sheet's cell can be too small. A search of twice the effort from another seed, on 25 random pairs whose surface mostly stays intact, ended over 0.1 eV lower for 8 of 129 structures and as much higher for 1 (by at most 1.2 eV, or 11% of that one's binding against free atoms). It found 6 forms that the first hadn't, and missed 3. With a denser mesh (and a metal one layer thicker) or a wider sheet, the binding per atom of 12 clusters of four against free atoms moved by at most 0.09 eV (2%). Heaped less flat moved by at most 0.11 eV (10% of its mean size), but for one case whose new search missed the lowest heap, by 2.0 eV."], "members": [{"member": "3 atoms", "note": "Its flat form's atoms differ in height by 1.0 Å, so that form isn't a level layer. Its own record lists doubts.", "r²SCAN+rVV10": -0.14, "PBEsol": 0.48, "rev-vdW-DF2": 0.34}, {"member": "4 atoms", "note": "Its own record lists doubts.", "r²SCAN+rVV10": 0.17, "PBEsol": -0.03, "rev-vdW-DF2": 0.38, "HSE06+D3(BJ)": 0.39}, {"member": "5 atoms", "note": "Its own record lists doubts.", "r²SCAN+rVV10": -1.23, "PBEsol": -1.25, "rev-vdW-DF2": -1.15}, {"member": "6 atoms", "note": "Its own record lists doubts.", "r²SCAN+rVV10": -1.67, "PBEsol": -1.76, "rev-vdW-DF2": -1.69, "HSE06+D3(BJ)": -0.94}], "agreement": {"margin": 0.05, "all methods": {"on_each_member's_sign": {"agree": 2, "disagree": 1, "too_close_to_tell": 1}, "on_each_pair's_order": {"agree": 5, "disagree": 1}}, "PBEsol against r²SCAN+rVV10": {"on_each_member's_sign": {"agree": 2, "disagree": 1, "too_close_to_tell": 1}, "on_each_pair's_order": {"agree": 5, "disagree": 1}, "mean_difference": 0.0775, "mean_absolute_difference_as_percent_of_the_mean_size": 29.0, "mean_absolute_difference_in_changes_between_members_as_percent_of_their_mean_size": 38.3}, "rev-vdW-DF2 against r²SCAN+rVV10": {"on_each_member's_sign": {"agree": 3, "disagree": 1}, "on_each_pair's_order": {"agree": 5, "disagree": 0, "too_close_to_tell": 1}, "mean_difference": 0.188, "mean_absolute_difference_as_percent_of_the_mean_size": 24.6, "mean_absolute_difference_in_changes_between_members_as_percent_of_their_mean_size": 24.7}, "HSE06+D3(BJ) against r²SCAN+rVV10": {"on_each_member's_sign": {"agree": 2, "disagree": 0}, "on_each_pair's_order": {"agree": 1, "disagree": 0}, "mean_difference": 0.475, "mean_absolute_difference_as_percent_of_the_mean_size": 51.6, "mean_absolute_difference_in_changes_between_members_as_percent_of_their_mean_size": 27.7}}}]}